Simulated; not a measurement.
{"formula": "Sr6N2Te3", "space_group": "R-3c", "property": "orbital make-up of the electronic states", "method": {"name": "r²SCAN+rVV10, with Löwdin's projections of the states", "program": "our DFT code", "known_error": "In our tests on 61 crystals, our DFT code and VASP agreed within 0.05 eV on a centre and 1 point on a share nine times in ten, but another choice of orbitals often changes a share by 10 to 60% of itself, and typically moves a centre by 0.1 eV, or by 0.3 for an early metal's d and 0.7 for a metal's p."}, "notes": ["Our DFT code projects the states on free atoms' orbitals, made orthogonal by Löwdin's method, and our own script averages over energy, so counts and shares are approximate.", "A shell's centre is the mean energy of the middle 80% of its filled states, over all its element's atoms, and its marks are the means around their 10% and 90% points. Its count includes its share of the bonds, so a formally empty shell has one too.", "What a shell has below the lowest energy that is counted, as in the 2s bands of N, O and F, is left out, so its count can be short.", "Energies are from the valence-band top, and states are counted down to −12 eV, or −17 for Te 5s. A shell may have gaps between its marks, so its centre is a mean and needn't be a level. Weight in a distant band can pull a mark far out, and the centre too.", "The shares of the highest filled and the lowest empty state are means over any states that are degenerate with them. Those within 0.3 eV can differ, since a flatter band nearby can outweigh that state.", "The rest of the states lies in shells that aren't named, such as most elements' outer s, or in no orbital, as between the atoms. At the lowest empty state it is so large that the named shells are a poor description. Most metals' empty p shells aren't projected on, so their neighbours' counts and shares take in part of that weight.", "The empty d shell of Sr is projected on for the shares, and not for the counts.", "The d shell of Sr is wide enough to take in part of the neighbours' states, so its weight in the filled states can be too high.", "These states are calculated without spin–orbit coupling, which would split Te 5p.", "The remaining notes are on the crystal's structure and ground state.", "The gap in r²SCAN+rVV10 is typically 20 to 30% too narrow, by our tests."], "values": {"filled_shells": {"N 2p": {"electrons_per_atom": 4.9, "centre_eV": -0.74, "lower_mark_eV": -1.3, "upper_mark_eV": -0.4}, "Te 5s": {"electrons_per_atom": 1.8, "centre_eV": -10.65, "lower_mark_eV": -10.8, "upper_mark_eV": -10.6}, "Te 5p": {"electrons_per_atom": 5.4, "centre_eV": -2.3, "lower_mark_eV": -3.1, "upper_mark_eV": -1.4}}, "shares_within_0.3_eV_of_the_valence_band_top_percent": {"N 2p": 73, "Sr 4d": 17, "Te 5p": 7, "the rest": 2}, "shares_within_0.3_eV_of_the_conduction_band_bottom_percent": {"Sr 4d": 75, "N 2p": 4, "Te 5s": 2, "Te 5p": 2, "the rest": 18}, "shares_of_the_highest_filled_state_percent": {"N 2p": 69, "Te 5p": 21, "Sr 4d": 9, "the rest": 2}, "shares_of_the_lowest_empty_state_percent": {"Te 5s": 22, "Sr 4d": 19, "the rest": 60}}, "structure": {"cell": {"a": 12.637, "c": 13.842}, "sites": [["Sr", "36f", 0.0253, 0.1638, 0.3807], ["N", "6a", 0, 0, 0.25], ["N", "6b", 0, 0, 0], ["Te", "18e", 0.3799, 0, 0.25]], "relaxed_in": "r²SCAN+rVV10", "starting_structure": "a guess, made by putting other elements into another crystal's structure, and relaxing or resizing it with learned potentials"}, "ground_state": {"method": "r²SCAN+rVV10", "program": "our DFT code", "energy_above_hull_meV_per_atom": 0, "magnetic_order": "none"}, "run_times": {"this_property": ["Our DFT code, r²SCAN+rVV10 single point with density of states, 2 runs (22 atoms, 3×3×3 k-mesh, 7×7×7 k-mesh for the density of states): 40 to 46 s each on 16 vCPUs (AMD EPYC).", "Of these, the runs added for the analysis of the shells (methods run: r²SCAN+rVV10) used 12 vCPU-minutes.", "Of these, the runs added for the analysis of the band edges (methods run: r²SCAN+rVV10) used 11 vCPU-minutes.", "A calculation may also rest on runs that weren't added for it."]}}